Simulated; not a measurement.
{"material": "Fm-3m Pd(100) on I-42d MgSiAs₂(110)", "family": "metals on semiconductors and insulators", "design": {"substrate": "MgSiAs2", "film": "Pd", "fit": 1}, "method": "One abrupt interface between two stoichiometric slabs in vacuum, at 0 K, with the film strained to the substrate. Indices are on the axes of each space group's standard setting. Each crystal was relaxed beforehand in r²SCAN+rVV10 in VASP. The learned potential PET-MAD ranked its faces and endings, and with D3 chose the arrangement, and but for magnetic metals and some other magnets set the film's thinning and inner displacements and each slab's far face, which DFT holds as they are. r²SCAN+rVV10 in our DFT code (PAW, 480 eV, dipole correction) relaxed up to 6 Å on each side of the interface, and the same atoms of each slab alone, for up to three pairs of endings. The values are those of the pair with the highest work of separation less the cost of its two cuts, which is the potential's less what the bare slabs gain in DFT. Band edges are those of the unstrained bulk crystals in HSE06, plus any spin–orbit shift from r²SCAN in VASP, lined up by the atoms' potentials in each slab's middle, and followed to the interface along any field there.", "check_against_measurements": {"summary": "The barriers were compared with published measurements on 249 pairs, whatever face was measured and with a pair's two barriers related by its measured gap, and were 0.45 eV off for electrons and 0.53 for holes (root mean square), with the largest misses on wide gaps. Their differences between two substrates under one metal beat predicting none, though for electrons only narrowly without the gaps of over 5 eV, but those between two metals on one substrate didn't: they were 0.44 eV off against 0.38, though 70% of those measured at 0.2 eV or more had the right sign. The works were compared with those of 62 pairs, mostly from liquid drops on ceramics or glass and then raised by 28% (the median by which the solid metals' calculated surface energies exceed their liquids' measured surface tensions), and were 0.76 J/m² too high on average, most of all on nitrides, SiC and diamond, and their differences were worse than predicting none (1.04 against 0.54 J/m²). The dipole is unchecked. Where two metals' barriers were calculated to differ by 0.65 eV or more, the measured difference was typically a third of that, so a ranking of metals is the calculation's, and may not hold in real contacts. The 25 electron barriers that were calculated at 0.6 eV or less, with 1.5 eV or more for holes, were 0.5 eV too low on average. About a fifth of the library was added after this comparison: most of its magnets, ordered alloys and semimetals, every crystal of over 24 atoms, and those with Pr, Nd or a noble gas. Eleven electron barriers with those metals, seven of them Cr's, were then 0.77 eV off, or 0.43 without Cr on BN, which was 2.2 eV too low. Three more were stopped unfinished.", "properties": {"electron barrier": {"bar": "missed, with an error in a change of substrate of 0.63 eV, against a bar of 0.40 and 1.31 for predicting no change", "least_change_taken_as_resolved": "0.65 eV"}, "hole barrier": {"bar": "missed, with an error in a change of substrate of 0.80 eV, against a bar of 0.40 and 1.71 for predicting no change", "least_change_taken_as_resolved": "0.8 eV"}}, "failed": {"a barrier's change between two metals on one substrate": "an error of 0.44 eV, against a bar of 0.40 and 0.38 for predicting no change", "work of separation": "an error in a change of 1.04 J/m², against a bar of 0.45 and 0.54 for predicting no change"}}, "known_limit": "Against measurements of liquid metals on crystals with a gap, this method's works of separation did worse than predicting no change. They are those of ideal, clean faces, and can be many times the measured ones, above all on diamond, SiC and nitrides. Our DFT code often warns that a k-mesh, which is shifted off Γ, lacks the crystal's symmetry. For 107 bulk crystals with that warning, the HSE06 gaps were within 0.1 eV of VASP's. Its effect on the slabs is untested.", "warnings": ["Nothing tests how far the two crystals would react in time, or whether this interface could be grown. Other faces, endings or oxygen contents can give very different values."], "caution": "Some of these results are doubtful; see the notes after them.", "substrate": {"formula": "MgSiAs2", "space_group": "I-42d", "lattice_lengths_A": [5.901, 5.901, 10.67], "face": "(110)", "cells_in_the_ending": 1, "outer_planes_before_relaxing": "MgSiAs, As at 0.3 Å, MgSiAs at 2.2 Å, As at 2.4 Å", "on_the_relaxed_bare_face": "each element's outermost atom lies at a depth of 0.0 Å for As, 0.8 Å for Mg and 0.9 Å for Si", "hse06_gap_eV": 1.76, "r2scan_rvv10_gap_without_spin_orbit_coupling_eV": 1.47, "spin_orbit_coupling_included": true, "bare_ionisation_energy_eV": 5.51, "bare_electron_affinity_eV": 3.76}, "film": {"formula": "Pd", "space_group": "Fm-3m", "lattice_lengths_A": [3.897, 3.897, 3.897], "face": "(100)", "cells_in_the_ending": 1, "outer_planes_before_relaxing": "Pd, Pd at 1.9 Å", "note": "The lattice lengths are the unstrained crystal's, and the bare levels the strained film's.", "bare_work_function_eV": 5.19}, "fit": "12 cells of Pd(100) on 2 of MgSiAs₂(110), with [011] along [1-10], in 89.0 Å² and 160 atoms; the film is strained by +0.9% and −3.2% in the plane and +1.8% along its normal", "values": {"electron_barrier_eV": 0.67, "hole_barrier_eV": 1.09, "work_of_separation_J_per_m2": 3.12, "shortest_distance_across_A": 2.3, "interface_dipole_eV": 0.77}, "standard_errors": {}, "definitions": {"electron_barrier_eV": "The substrate's conduction edge less the Fermi level.", "hole_barrier_eV": "The Fermi level less the substrate's valence edge.", "work_of_separation_J_per_m2": "The energy to part the interface into two relaxed slabs, with the film still strained.", "shortest_distance_across_A": "The shortest distance between an atom of the substrate and one of the film.", "interface_dipole_eV": "How far joining raises the film's levels against the substrate's, from where a common vacuum level puts them."}, "search": ["the learned potential PET-MAD, with D3's dispersion, relaxed 32 placings, and has a work of separation of 3.24 J/m² for this one", "MgSiAs₂ ends, before relaxing and in one cell of its face, in MgSiAs, As at 0.3 Å, MgSiAs at 2.2 Å, As at 2.4 Å"], "other_endings": [], "bonding": "shortest distance across 2.30 Å (Pd–Si, the film's atom first); contacts within 1.17 times their covalent radii and 0.7 Å of both atoms' shortest: Pd–Si 9.0 per nm² at 2.30–2.46 Å, Pd–As 15.7 per nm² at 2.39–2.56 Å, Pd–Mg 7.9 per nm² at 2.50–2.73 Å", "structure": {"cell_A": [[5.141, 6.573, 0.0], [-8.404, 6.573, 0.0], [0.0, 0.0, 46.08]], "symbols": "As Mg Si As As Mg Si As As Mg Si As As Mg Si As As Mg Si As As Mg Si As As Mg Si As As Mg Si As As Mg Si As As Mg Si As As Mg Si As As Mg Si As As Mg Si As As Mg Si As As Mg Si As As Mg Si As As Mg Si As As Mg Si As As Mg Si As As Mg Si As As Mg Si As As Mg Si As Pd Pd Pd Pd Pd Pd Pd Pd Pd Pd Pd Pd Pd Pd Pd Pd Pd Pd Pd Pd Pd Pd Pd Pd Pd Pd Pd Pd Pd Pd Pd Pd Pd Pd Pd Pd Pd Pd Pd Pd Pd Pd Pd Pd Pd Pd Pd Pd Pd Pd Pd Pd Pd Pd Pd Pd Pd Pd Pd Pd Pd Pd Pd Pd Pd Pd Pd Pd Pd Pd Pd Pd", "substrate_atoms": 88, "positions_from_the_learned_potential_A": [[-6.01, 7.2, 6.53], [-5.56, 9.64, 7.32], [-7.91, 6.44, 7.41], [-3.16, 10.74, 6.97], [-2.62, 7.48, 8.86], [-5.08, 6.58, 8.95], [-2.43, 9.84, 9.02], [1.44, 4.01, 9.26], [-3.56, 10.55, 10.98], [5.12, 6.57, 11.14], [-5.81, 9.86, 11.16], [-5.97, 7.51, 11.27], [1.61, 4.23, 13.08], [-0.82, 3.29, 13.23], [-5.02, 6.57, 13.23], [-2.77, 7.28, 13.38], [-6.16, 7.28, 15.16], [2.57, 3.29, 15.31], [0.0, 0.0, 15.31], [-3.41, 10.8, 15.46], [-2.59, 7.51, 17.25], [1.75, 6.57, 17.4], [-0.82, 3.29, 17.4], [1.43, 3.99, 17.55], [-3.59, 10.56, 19.33], [0.0, 0.0, 19.48], [2.57, 3.29, 19.48], [-5.98, 7.51, 19.64], [1.61, 4.23, 21.42], [-0.82, 3.29, 21.57], [-5.02, 6.57, 21.57], [-2.77, 7.28, 21.72], [-6.15, 7.26, 23.53], [2.53, 3.3, 23.71], [-8.38, 6.58, 23.62], [-3.46, 10.82, 23.79], [-2.65, 7.49, 25.44], [1.76, 6.76, 25.64], [-0.69, 3.34, 25.85], [1.52, 4.15, 26.01], [-3.81, 9.6, 27.65], [4.39, 6.27, 27.79], [2.09, 4.09, 28.31], [-5.96, 6.91, 28.25], [0.76, 7.2, 6.53], [1.21, 9.64, 7.32], [-1.13, 6.44, 7.41], [-1.53, 4.17, 6.97], [-0.99, 0.91, 8.86], [1.69, 6.58, 8.95], [-0.79, 3.27, 9.02], [-0.2, 10.58, 9.26], [-1.93, 3.98, 10.98], [-1.65, 6.57, 11.14], [-4.18, 3.29, 11.16], [0.8, 7.51, 11.27], [-5.16, 4.23, 13.08], [-2.45, 9.86, 13.23], [1.75, 6.57, 13.23], [4.0, 7.28, 13.38], [0.61, 7.28, 15.16], [-4.2, 3.29, 15.31], [-1.63, 6.57, 15.31], [-1.77, 4.23, 15.46], [-0.96, 0.94, 17.25], [-5.02, 6.57, 17.4], [-2.45, 9.86, 17.4], [-0.2, 10.56, 17.55], [-1.96, 3.99, 19.33], [-1.63, 6.57, 19.48], [-4.2, 3.29, 19.48], [0.8, 7.51, 19.64], [-5.16, 4.23, 21.42], [-2.45, 9.86, 21.57], [1.75, 6.57, 21.57], [4.0, 7.28, 21.72], [0.56, 7.31, 23.45], [0.91, 9.87, 23.69], [-1.63, 6.5, 23.61], [-1.76, 4.16, 23.9], [-0.85, 0.98, 25.56], [-5.09, 6.49, 25.79], [-2.47, 9.85, 25.67], [-0.23, 10.41, 26.02], [-1.5, 3.82, 28.11], [-1.96, 7.21, 27.85], [-0.34, 9.82, 28.31], [1.75, 7.82, 28.08], [-2.04, 7.47, 39.55], [-3.95, 7.19, 37.59], [-2.04, 7.47, 35.62], [-3.93, 7.21, 33.66], [-2.03, 7.5, 31.64], [-3.95, 7.21, 29.62], [0.06, 5.83, 39.55], [-1.85, 5.55, 37.59], [0.06, 5.83, 35.62], [-1.84, 5.56, 33.65], [0.07, 5.86, 31.69], [-1.84, 5.58, 29.73], [2.16, 4.18, 39.55], [0.25, 3.91, 37.59], [2.16, 4.19, 35.62], [0.26, 3.92, 33.66], [2.17, 4.18, 31.68], [0.26, 3.92, 29.72], [-4.14, 9.11, 39.55], [-6.05, 8.84, 37.59], [-4.14, 9.12, 35.62], [-6.05, 8.85, 33.67], [-4.12, 9.12, 31.66], [-6.1, 8.82, 29.71], [-0.33, 9.66, 39.55], [-2.24, 9.39, 37.59], [-0.33, 9.66, 35.62], [-2.22, 9.39, 33.64], [-0.31, 9.66, 31.63], [-2.25, 9.39, 29.52], [1.77, 8.02, 39.55], [-0.13, 7.74, 37.59], [1.78, 8.02, 35.62], [-0.12, 7.76, 33.64], [1.8, 8.02, 31.65], [-0.13, 7.74, 29.59], [3.87, 6.37, 39.55], [1.97, 6.1, 37.59], [3.88, 6.38, 35.62], [1.97, 6.11, 33.65], [3.87, 6.37, 31.66], [1.98, 6.05, 29.64], [-2.43, 11.3, 39.55], [-4.34, 11.03, 37.59], [-2.43, 11.31, 35.62], [-4.33, 11.03, 33.65], [-2.44, 11.27, 31.69], [-4.31, 11.04, 29.58], [-3.76, 5.28, 39.55], [-5.66, 5.0, 37.59], [-3.75, 5.28, 35.62], [-5.66, 4.99, 33.65], [-3.73, 5.28, 31.69], [-5.63, 5.03, 29.75], [-1.66, 3.63, 39.55], [-3.56, 3.36, 37.59], [-1.65, 3.64, 35.62], [-3.57, 3.36, 33.65], [-1.67, 3.61, 31.69], [-3.5, 3.38, 29.5], [0.45, 1.99, 39.55], [-1.46, 1.72, 37.59], [0.45, 2.0, 35.62], [-1.47, 1.71, 33.66], [0.41, 1.99, 31.72], [-1.41, 1.71, 29.5], [-5.86, 6.92, 39.55], [-7.76, 6.65, 37.59], [-5.85, 6.92, 35.62], [-7.77, 6.64, 33.66], [-5.83, 6.94, 31.75], [-7.75, 6.64, 29.81]], "relaxed_positions_A": [[-6.01, 7.2, 6.53], [-5.56, 9.64, 7.32], [-7.91, 6.44, 7.41], [-3.16, 10.74, 6.97], [-2.62, 7.48, 8.86], [-5.08, 6.58, 8.95], [-2.43, 9.84, 9.02], [1.44, 4.01, 9.26], [-3.56, 10.55, 10.98], [5.12, 6.57, 11.14], [-5.81, 9.86, 11.16], [-5.97, 7.51, 11.27], [1.61, 4.23, 13.08], [-0.82, 3.29, 13.23], [-5.02, 6.57, 13.23], [-2.77, 7.28, 13.38], [-6.16, 7.28, 15.16], [2.57, 3.29, 15.31], [0.0, 0.0, 15.31], [-3.41, 10.8, 15.46], [-2.59, 7.51, 17.25], [1.75, 6.57, 17.4], [-0.82, 3.29, 17.4], [1.43, 3.99, 17.55], [-3.59, 10.56, 19.33], [0.0, 0.0, 19.48], [2.57, 3.29, 19.48], [-5.98, 7.51, 19.64], [1.61, 4.23, 21.42], [-0.82, 3.29, 21.57], [-5.02, 6.57, 21.57], [-2.77, 7.28, 21.72], [-6.15, 7.27, 23.53], [2.52, 3.3, 23.72], [-8.39, 6.58, 23.62], [-3.47, 10.83, 23.76], [-2.67, 7.5, 25.43], [1.72, 6.75, 25.67], [-0.7, 3.35, 25.85], [1.51, 4.14, 26.02], [-3.84, 9.63, 27.62], [4.43, 6.3, 27.77], [2.11, 4.07, 28.34], [-5.89, 6.91, 28.31], [0.76, 7.2, 6.53], [1.21, 9.64, 7.32], [-1.13, 6.44, 7.41], [-1.53, 4.17, 6.97], [-0.99, 0.91, 8.86], [1.69, 6.58, 8.95], [-0.79, 3.27, 9.02], [-0.2, 10.58, 9.26], [-1.93, 3.98, 10.98], [-1.65, 6.57, 11.14], [-4.18, 3.29, 11.16], [0.8, 7.51, 11.27], [-5.16, 4.23, 13.08], [-2.45, 9.86, 13.23], [1.75, 6.57, 13.23], [4.0, 7.28, 13.38], [0.61, 7.28, 15.16], [-4.2, 3.29, 15.31], [-1.63, 6.57, 15.31], [-1.77, 4.23, 15.46], [-0.96, 0.94, 17.25], [-5.02, 6.57, 17.4], [-2.45, 9.86, 17.4], [-0.2, 10.56, 17.55], [-1.96, 3.99, 19.33], [-1.63, 6.57, 19.48], [-4.2, 3.29, 19.48], [0.8, 7.51, 19.64], [-5.16, 4.23, 21.42], [-2.45, 9.86, 21.57], [1.75, 6.57, 21.57], [4.0, 7.28, 21.72], [0.57, 7.32, 23.45], [0.91, 9.89, 23.71], [-1.63, 6.51, 23.61], [-1.76, 4.17, 23.89], [-0.88, 0.98, 25.55], [-5.1, 6.51, 25.81], [-2.47, 9.88, 25.65], [-0.24, 10.44, 26.03], [-1.51, 3.78, 28.13], [-1.99, 7.22, 27.86], [-0.34, 9.81, 28.32], [1.72, 7.82, 28.1], [-2.04, 7.46, 39.62], [-3.94, 7.18, 37.67], [-2.03, 7.46, 35.7], [-3.92, 7.2, 33.72], [-2.02, 7.47, 31.68], [-3.94, 7.16, 29.73], [0.07, 5.81, 39.62], [-1.84, 5.54, 37.67], [0.07, 5.82, 35.7], [-1.84, 5.54, 33.71], [0.07, 5.84, 31.73], [-1.81, 5.57, 29.73], [2.17, 4.17, 39.62], [0.26, 3.89, 37.67], [2.17, 4.17, 35.7], [0.26, 3.9, 33.71], [2.18, 4.19, 31.71], [0.27, 3.89, 29.74], [-4.14, 9.1, 39.62], [-6.04, 8.82, 37.67], [-4.13, 9.1, 35.7], [-6.03, 8.85, 33.72], [-4.1, 9.13, 31.69], [-6.06, 8.82, 29.77], [-0.32, 9.65, 39.62], [-2.23, 9.37, 37.67], [-0.32, 9.65, 35.7], [-2.22, 9.37, 33.7], [-0.33, 9.64, 31.67], [-2.27, 9.37, 29.51], [1.78, 8.0, 39.62], [-0.13, 7.73, 37.67], [1.78, 8.01, 35.7], [-0.12, 7.74, 33.71], [1.79, 8.01, 31.68], [-0.14, 7.74, 29.63], [3.88, 6.36, 39.62], [1.97, 6.09, 37.67], [3.88, 6.36, 35.7], [1.97, 6.1, 33.71], [3.88, 6.37, 31.69], [1.96, 6.03, 29.67], [-2.42, 11.29, 39.62], [-4.33, 11.02, 37.67], [-2.42, 11.29, 35.7], [-4.33, 11.02, 33.71], [-2.44, 11.27, 31.73], [-4.3, 11.08, 29.58], [-3.75, 5.26, 39.62], [-5.66, 4.99, 37.67], [-3.75, 5.27, 35.7], [-5.65, 4.98, 33.72], [-3.73, 5.25, 31.74], [-5.65, 5.0, 29.79], [-1.65, 3.62, 39.62], [-3.55, 3.35, 37.67], [-1.64, 3.63, 35.7], [-3.56, 3.34, 33.71], [-1.66, 3.6, 31.73], [-3.51, 3.38, 29.52], [0.45, 1.98, 39.62], [-1.45, 1.7, 37.67], [0.46, 1.98, 35.7], [-1.47, 1.7, 33.72], [0.42, 1.98, 31.76], [-1.42, 1.69, 29.52], [-5.85, 6.91, 39.62], [-7.76, 6.63, 37.67], [-5.85, 6.91, 35.7], [-7.76, 6.63, 33.72], [-5.82, 6.93, 31.8], [-7.73, 6.65, 29.83]], "largest_force_eV_per_A": 0.022}, "notes_on_the_results": {"warnings": ["The joined cell has rearranged, moving an atom of Si in MgSiAs₂ by 1.4 Å, and another search could end elsewhere.", "The crystals have begun to react or mix, and the values include that. These atoms have lost at least half of their shortest bonds to their own crystal, and are bonded to the other: 1 As of MgSiAs₂ (from Mg to Pd) and 1 As of MgSiAs₂ (from Si to Pd)."]}, "run_times": ["structure search with the learned potential PET-MAD and D3 (160 atoms): 380 s on 16 vCPUs (AMD EPYC).", "r²SCAN+rVV10 potentials and edges of a bulk crystal in our DFT code (8 atoms): 14 s on 16 vCPUs (Intel Xeon).", "HSE06 band edges of a bulk crystal in our DFT code (8 atoms): 16 s on 16 vCPUs (AMD EPYC).", "r²SCAN+rVV10 relaxation of a slab in our DFT code, 3 runs (72 to 160 atoms): 35 to 516 s each on 16 vCPUs (AMD EPYC, Intel Xeon).", "r²SCAN+rVV10 single point of a slab in our DFT code, 3 runs (72 to 160 atoms): 109 to 1,453 s each on 16 vCPUs (AMD EPYC, Intel Xeon)."]}